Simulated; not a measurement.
{"property": "nucleation of a metal on a surface: a small cluster, flat against heaped", "metal": "Nb", "atoms": 3, "substrate": "monolayer MoS₂", "series": ["Nb clusters on monolayer MoS₂, by the number of atoms", "Clusters of 3 atoms on monolayer MoS₂, by the metal", "Clusters of 3 Nb atoms, by the substrate"], "slab": "It's one free-standing layer. Its cell has 48 atoms.", "method": "Plane-wave PAW DFT, with a dipole correction, a 2×2 k-mesh and 0.03 eV of Gaussian smearing, from which the energies are extrapolated to none. r²SCAN+rVV10 (cutoff 450 eV) chose the structures. PBEsol (420 eV) and rev-vdW-DF2 (420 eV) relaxed those again wherever they give a value, with no wider search. Each of these has its own lattice constant. In the DFT code each final energy had a search for lower electronic states with collinear spins, which doesn't try every magnetic order. There is no spin–orbit, zero-point or thermal term, and no vibrations were calculated. The free atom is in each method's lowest state, which needn't be the real atom's.", "search": "The learned potentials PET-MAD-S v1.6.0 and PET-OMat-S v1.0.0 (with D3) and a third one relaxed 370 random, grown and altered starts, and any that split or came within 4.3 Å of its periodic image was dropped. r²SCAN+rVV10 at 450 eV on a 1×1 k-mesh shifted off Γ began to relax 20 of their low structures, and went on with 6, of which 3 had the full settings. A potential also chose some of the relaxations' steps, but every structure here ends on DFT's own forces (at most 0.06 eV/Å, or 0.08 in the other relaxed methods).", "definitions": "A cluster is heaped if an atom sits on top of others, or stands over 1.2 Å above one and clearly further from the slab, so an upright one counts. Any other is called flat, and can be tilted, puckered or even three-dimensional. Either may be a saddle. One under which a bond of the slab has parted counts apart, as reacted. Reactions, alloying and defects weren't searched for. But for their difference, the energies are of the lower of flat and heaped, and a positive binding is a gain.", "known_errors": "This method missed our own marks against measurements. In r²SCAN+rVV10, dimers' binding on metals had a median error of 47% (0.09 eV; always guessing the measured median gives 34%), too strong in 6 of 14, with the right sign in 10 of 11 changes over 0.1 eV. Lone atoms' binding, nearly all on metals, had a median error of 26% (0.53 eV; always guessing the measured median gives 15%), too strong in 21 of 26, with the right sign in 48 of 62 changes over 0.1 eV. Whether the flat cluster of six is the lower gave the observed wetting in 50 of 59 pairs, and wrongly said 'wets' in 9 and 'does not wet' in 0, while guessing that metals alone are wetted gets 50. No nitride, silica or passivated face was among these. A search of twice the effort from another seed, on 25 random pairs of this sort, ended over 0.1 eV lower for 8 of 129 structures and as much higher for 1 (by at most 1.2 eV, or 11% of that one's binding against free atoms). It found 6 forms that the first hadn't, and missed 3. With a denser mesh (and a metal one layer thicker) or a wider sheet, the binding per atom of 12 clusters of four against free atoms moved by at most 0.09 eV (2%). Heaped less flat moved by at most 0.11 eV (10% of its mean size), but for one case whose new search missed the lowest heap, by 2.0 eV.", "doubts": ["Some of these results are doubtful; see the notes after them."], "energies_eV": {"heaped less flat, for the whole cluster (positive if flat is lower)": {"r²SCAN+rVV10": 2.0, "PBEsol": 2.04, "rev-vdW-DF2": 1.67}, "binding per atom, against lone adatoms": {"r²SCAN+rVV10": 1.51}, "binding of the last atom, against a lone adatom": {"r²SCAN+rVV10": 2.73}, "energy per atom over the bulk metal": {"r²SCAN+rVV10": 2.62, "PBEsol": 2.61, "rev-vdW-DF2": 2.61}, "binding per atom, against free atoms": {"r²SCAN+rVV10": 4.14, "PBEsol": 5.09, "rev-vdW-DF2": 4.74}}, "agreement_on_the_sign": {"heaped less flat, for the whole cluster (positive if flat is lower)": "all 3 methods agree", "binding per atom, against lone adatoms": "all 3 methods agree"}, "reacted_over_the_lowest_intact_in_r²SCAN+rVV10_eV": -2.4, "structures_in_r²SCAN+rVV10": {"surface_cell_ang": [[12.69, 0.0], [6.34, 10.99]], "flat": {"shape": "planar", "raised_atoms": 0, "distances_between_neighbours_ang": [2.7, 2.7, 2.71], "each_atom's_nearest_in_the_slab_ang": ["S 2.32, S 2.33, S 2.59", "S 2.32, S 2.34, S 2.59", "S 2.33, S 2.33, S 2.61"], "heights_over_the_clean_slab's_highest_atom_but_H_ang": [1.56, 1.56, 1.56], "largest_move_of_a_slab_atom_but_H_ang": 0.21, "bader_charge_e": 2.41, "atoms'_Hirshfeld_moments_muB": [0.7, 0.7, -0.9], "moment_of_the_cell_muB": 1.0, "highest_filled_and_lowest_empty_level_on_the_mesh_from_the_vacuum_eV": [-4.22, -4.06], "binding_within_the_cluster_lifted_off_and_frozen_eV": 5.7, "binding_of_that_frozen_cluster_to_the_slab_eV": 6.72, "distance_to_its_periodic_image_ang": 10.0, "atoms_from_its_middle_ang": ["Nb -1.35 0.78 0.00", "Nb 1.35 0.78 0.00", "Nb 0.00 -1.56 0.00"], "nearest_slab_atoms_ang": ["S 0.00 1.98 -1.45", "S -1.74 -1.01 -1.45", "S 1.74 -1.01 -1.45", "S 3.18 1.82 -1.51", "S -3.18 1.82 -1.51", "S 0.00 -3.67 -1.52", "Mo 0.00 -1.80 -3.12", "Mo 1.55 0.89 -3.13", "Mo -1.55 0.89 -3.13"]}, "heaped": {"shape": "planar", "raised_atoms": 1, "distances_between_neighbours_ang": [2.21, 2.35, 2.86], "each_atom's_nearest_in_the_slab_ang": ["S 2.34, S 2.54, S 2.54", "S 2.33", "S 3.62"], "heights_over_the_clean_slab's_highest_atom_but_H_ang": [1.63, 2.1, 3.63], "largest_move_of_a_slab_atom_but_H_ang": 0.11, "bader_charge_e": 1.38, "atoms'_Hirshfeld_moments_muB": [0.6, -0.3, 0.2], "moment_of_the_cell_muB": 1.0, "highest_filled_and_lowest_empty_level_on_the_mesh_from_the_vacuum_eV": [-4.25, -3.73], "binding_within_the_cluster_lifted_off_and_frozen_eV": 6.74, "binding_of_that_frozen_cluster_to_the_slab_eV": 3.69, "distance_to_its_periodic_image_ang": 10.4, "atoms_from_its_middle_ang": ["Nb -1.17 -0.67 -0.82", "Nb 1.27 0.73 -0.36", "Nb -0.10 -0.06 1.18"], "nearest_slab_atoms_ang": ["S 0.32 0.19 -2.41", "S -1.33 -2.65 -2.41", "S -2.96 0.17 -2.41", "S 1.81 2.87 -2.44", "S 3.39 0.13 -2.44", "Mo -1.37 -0.79 -4.01"]}, "reacted": {"shape": "planar", "distances_between_neighbours_ang": [2.44, 2.71, 3.09], "each_atom's_nearest_in_the_slab_ang": ["S 2.65, S 2.72, Mo 2.72, S 2.80, S 2.98, Mo 3.00", "S 2.38, S 2.42, S 2.47", "S 2.32, S 2.33, S 2.43"], "heights_over_the_clean_slab's_highest_atom_but_H_ang": [0.57, 1.53, 1.48], "slab_bonds_parted": {"Mo–S": 3}, "largest_move_of_a_slab_atom_but_H_ang": 3.23, "bader_charge_e": 3.13, "atoms'_Hirshfeld_moments_muB": [0.3, 0.1, 0.3], "moment_of_the_cell_muB": 1.0, "highest_filled_and_lowest_empty_level_on_the_mesh_from_the_vacuum_eV": [-4.44, -4.02], "distance_to_its_periodic_image_ang": 10.0, "atoms_from_its_middle_ang": ["Nb -0.85 1.23 -0.62", "Nb 1.25 0.46 0.34", "Nb -0.40 -1.69 0.28"], "nearest_slab_atoms_ang": ["S -2.04 -1.21 -1.27", "S 1.41 -1.39 -1.15", "S -0.65 0.18 1.81", "S 2.86 1.40 -1.28", "S -3.48 1.38 -1.34", "Mo -1.95 0.46 -3.00", "S -0.36 -4.03 -1.14", "S -1.89 3.97 -1.23", "Mo -0.36 3.16 -2.87", "Mo 1.18 0.47 -2.76", "Mo -0.33 -2.21 -2.77"]}}, "lone_adatom": {"binding_against_the_free_atom_eV": {"r²SCAN+rVV10": 2.63}, "in_r²SCAN+rVV10": {"each_atom's_nearest_in_the_slab_ang": ["S 2.37, S 2.37, S 2.37"], "heights_over_the_clean_slab's_highest_atom_but_H_ang": [1.44], "largest_move_of_a_slab_atom_but_H_ang": 0.16, "bader_charge_e": 1.1, "atoms'_Hirshfeld_moments_muB": [2.6], "moment_of_the_cell_muB": 5.0, "highest_filled_and_lowest_empty_level_on_the_mesh_from_the_vacuum_eV": [-4.23, -3.46]}}, "free_atom's_unpaired_electrons": {"r²SCAN+rVV10": 5.0, "PBEsol": 5.0, "rev-vdW-DF2": 5.0, "HSE06+D3(BJ)": 5.0}, "bulk_metal_cohesive_energy_eV": {"r²SCAN+rVV10": 6.76, "PBEsol": 7.7, "rev-vdW-DF2": 7.34}, "clean_slab_in_r²SCAN+rVV10": {"band_edges_from_the_vacuum_on_a_3x3_mesh_through_Gamma_eV": [-6.16, -4.39]}, "other_runs": "Those of the lone adatom, the clean slab and the other references are in this pair's record of two atoms, and each smaller cluster's in its own.", "notes_on_the_results": {"doubts": ["With 3 Nb a reacted structure lies lower in r²SCAN+rVV10, so the intact ones that the energies use are only metastable.", "The program questioned the state or energy of the heaped cluster of 2 in PBEsol (reoriented_spins), the free atom in PBEsol (fractionally_occupied_shell) and the free atom in rev-vdW-DF2 (fractionally_occupied_shell)."]}, "run_times": ["relaxations with a learned potential, and not DFT, 4 runs (51 atoms): 1 to 6 s each on one shared H100.", "search for a cluster's structures on the learned potential PET-MAD-S v1.6.0 (51 atoms): 166 s on 8 vCPUs (Intel Xeon).", "search for a cluster's structures on the learned potential PET-OMat-S v1.0.0 (51 atoms): 337 s on 8 vCPUs (AMD EPYC).", "r²SCAN+rVV10 points of a first look at a cluster, in the DFT code, 9 runs (51 atoms): 144 to 487 s each on 8 vCPUs (AMD EPYC, AMD EPYC 9755, Intel Xeon).", "r²SCAN+rVV10 points of a first look at a cluster (first steps chosen on PET-MAD-S v1.6.0, corrected to them), in the DFT code, 5 runs (51 atoms): 186 to 562 s each on 8 vCPUs (AMD EPYC 9755, Intel Xeon).", "r²SCAN+rVV10 points of a first look at a cluster (first steps chosen on PET-OMat-S v1.0.0, corrected to them), in the DFT code, 6 runs (51 atoms): 159 to 746 s each on 8 vCPUs (AMD EPYC, Intel Xeon).", "r²SCAN+rVV10 points that relax a cluster (first steps chosen on PET-MAD-S v1.6.0, corrected to them), in the DFT code (51 atoms): 104 s on 8 vCPUs (AMD EPYC 9755).", "r²SCAN+rVV10 points that relax a cluster, in the DFT code, 4 runs (51 atoms): 232 to 1,201 s each on 8 vCPUs (AMD EPYC, AMD EPYC 9755, Intel Xeon).", "r²SCAN+rVV10 points that relax a cluster (first steps chosen on PET-OMat-S v1.0.0, corrected to them), in the DFT code (51 atoms): 1,422 s on 8 vCPUs (AMD EPYC 9755).", "r²SCAN+rVV10 points that relax a cluster, with the search for lower states, in the DFT code, 3 runs (51 atoms): 379 to 681 s each on 16 vCPUs (AMD EPYC, Intel Xeon).", "PBEsol points that relax a cluster, with the search for lower states, in the DFT code, 2 runs (51 atoms): 215 to 825 s each on 16 vCPUs (AMD EPYC, Intel Xeon).", "rev-vdW-DF2 points that relax a cluster, with the search for lower states, in the DFT code, 2 runs (51 atoms): 289 to 298 s each on 16 vCPUs (Intel Xeon).", "r²SCAN+rVV10 single points of a cluster lifted off its slab, with the search for lower states, in the DFT code, 2 runs (3 atoms): 233 to 338 s each on 8 vCPUs (AMD EPYC, Intel Xeon)."]}